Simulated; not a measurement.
{"material": "Ta2PdS6", "space_group": "C2/m (12)", "method": "Plane-wave PAW DFT, on a perfect, fully ordered crystal, which may really be disordered, or stable only at another pressure or temperature. The main method, r²SCAN, relaxed it at 0 K within its space group, and searched its primitive cell for a lower electronic or magnetic state.", "no_result": "In r²SCAN it has a gap, of 0.0082 eV on its k-mesh, and no Fermi surface was found, so no Hall coefficient was calculated.", "structure_in_r²SCAN": {"conventional_cell": {"lengths_A": [12.44, 3.2905, 10.2129], "angles_deg": [90.0, 117.6, 90.0]}, "primitive_vectors_A": [[6.22, -1.6453, 0.0], [6.22, 1.6453, 0.0], [-4.7313, 0.0, 9.0509]], "fractional_sites": [["Pd", 0.0, 0.0, 0.0], ["Ta", 0.3162, 0.3162, 0.7053], ["Ta", 0.6838, 0.6838, 0.2947], ["S", 0.0171, 0.0171, 0.2387], ["S", 0.9829, 0.9829, 0.7613], ["S", 0.2118, 0.2118, 0.1305], ["S", 0.7882, 0.7882, 0.8695], ["S", 0.3354, 0.3354, 0.4611], ["S", 0.6646, 0.6646, 0.5389]]}, "run_times": ["r²SCAN relaxation of the crystal, with a search for lower electronic states, in the DFT code (9 atoms): 282 s on 32 vCPUs (AMD EPYC).", "r²SCAN Fermi sheets at 0 K, with their orbits in a magnetic field, in the DFT code (9 atoms): 43 s on 16 vCPUs (AMD EPYC)."]}